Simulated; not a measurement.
{"property": "segregation of a dopant, solute or vacancy to a planar fault", "host": "Os", "host_structure": "hcp", "fault": "I2 stacking fault on (0 0 0 1)", "guest": "interstitial C", "series": ["Interstitials at the I2 stacking fault on (0 0 0 1) in hcp Os"], "definition": "A segregation energy is that of the cell with the guest at a site, less that with it at the reference, 13.0 Å from the fault's middle. A negative one means that the fault binds the guest.", "method": "r²SCAN, with plane waves and PAW, in a fixed periodic cell of 144 sites, in which the faults lie 26 Å apart and the guest 9.5 Å from its images. The learned potential PET-MAD, which knows no charge, relaxed 13 starts, in the empty spheres near the fault and far from it. r²SCAN relaxed every atom from 4 starts, among them the potential's lowest forms, keeping each start's symmetry. The plane waves faded out smoothly about a cutoff of 540 eV, with Gaussian smearing of 0.2 eV, and energies are taken to zero width. It was relaxed on 4×4×1 k-points, and its energy is on 7×7×2. The DFT code's search for lower electronic states ran on each final structure, on the coarser mesh, and included magnetic ones. PBEsol and RPBE repeated the main sites as single points on r²SCAN's structures, at 390 and 390 eV. The structures were scaled by 0.997 for PBEsol and 1.010 for RPBE, which brings the pure host to that functional's own volume. There is no spin–orbit coupling, and no vibration or temperature. Neighbours are listed out to 3.26 Å, or to 1.22 times the nearest one's distance if that is more.", "known_errors": "These segregation energies haven't been checked against measurements. Wider or longer cells, or denser k-meshes, moved the energies of ten substitutional solutes in nonmagnetic elemental metals by 0.005 eV (5%) on average, and at most by 0.02. Larger cells weren't tried in compounds. A search with three times the starts and no symmetry changed one of 13 cases drawn at random, none of them an interstitial, by over 0.01 eV. That was Ni in TiN, by 0.06, which can leave its site in several directions. A metal's expansion is an estimate, corrected by the finer mesh's stress and a guessed stiffness, and can differ by 0.05 Å from its relaxed structure's.", "segregation_energy_on_the_lowest_site_found_in_the_fault's_own_layers_eV": {"r2SCAN": -1.998, "PBEsol": -1.922, "RPBE": -1.827}, "agreement": "The methods agree on the sign. They span 0.171, or 9% of their mean size.", "sites": [{"height_ang": 0.0, "segregation_energy_eV": {"r2SCAN": -1.998, "PBEsol": -1.922, "RPBE": -1.827}, "r2SCAN": {"neighbours_ang": "6 Os at 2.054", "bader_charge_e": -1.04, "segregation_on_the_coarser_mesh_eV": -2.065}}, {"height_ang": 2.07, "segregation_energy_eV": {"r2SCAN": -1.055}, "r2SCAN": {"neighbours_ang": "3 Os at 1.996, 3 Os at 2.083, 1 Os at 3.252", "bader_charge_e": -1.04, "segregation_on_the_coarser_mesh_eV": -1.102}}, {"height_ang": 4.39, "segregation_energy_eV": {"r2SCAN": 0.04}, "r2SCAN": {"neighbours_ang": "3 Os at 2.016, 3 Os at 2.026", "bader_charge_e": -1.07, "segregation_on_the_coarser_mesh_eV": 0.033}}, {"height_ang": -12.99, "role": "the reference", "stands_at_eV": 0.0, "r2SCAN": {"neighbours_ang": "6 Os at 2.025", "bader_charge_e": -1.07}}], "relaxation_volume_at_the_reference_from_the_cell's_pressure_r2SCAN_ang3": 7.6, "clean_fault_r2SCAN": {"energy_mJ_per_m2": 810, "expansion_along_the_normal_ang": 0.08, "volume_for_each_site_ang3": 14.06}, "perfect_crystal_r2SCAN": {"space_group": "P6_3/mmc (194)", "unstrained_cell_to_which_the_indices_refer": {"a_ang": 2.738, "b_ang": 2.738, "c_ang": 4.318, "alpha": 90.0, "beta": 90.0, "gamma": 120.0}, "bulk_modulus_at_fixed_shape_and_sites_GPa": 427}, "structures_r2SCAN": {"about": "The atoms are those nearest the guest, in Å from it, with z along the fault's normal.", "cell_ang": [[8.214, -4.743, 0.0], [0.0, 9.485, 0.0], [-1.369, -0.79, 25.987]], "at_a_height_of_0.0_ang": ["C 0.000 0.000 0.000", "Os 1.454 0.839 -1.179", "Os -1.454 -0.839 1.179", "Os -0.004 -1.685 -1.178", "Os 1.461 -0.839 1.178", "Os -1.461 0.839 -1.178", "Os 0.004 1.685 1.178", "Os 0.002 0.001 -3.324", "Os -0.002 -0.001 3.324", "Os 0.003 -3.196 1.145", "Os 2.766 -1.601 -1.145", "Os -2.766 1.601 1.145", "Os -0.003 3.196 -1.145", "Os 2.775 1.602 1.145", "Os -2.775 -1.602 -1.145", "Os 1.376 -2.371 -3.299", "Os 1.365 -2.377 3.299", "Os -1.365 2.377 -3.299", "Os -1.376 2.371 3.299", "Os 1.375 2.371 3.300", "Os 2.741 0.005 3.300", "Os -1.375 -2.371 -3.300", "Os -2.741 -0.005 -3.300", "Os 1.368 2.378 -3.300", "Os 2.743 -0.005 -3.300", "Os -1.368 -2.378 3.300", "Os -2.743 0.005 3.300", "Os 2.732 3.142 -1.127", "Os -4.087 -0.795 1.127", "Os 4.087 0.795 -1.127"], "at_the_reference": ["C 0.000 0.000 0.000", "Os -1.466 0.846 1.112", "Os 0.001 1.693 -1.112", "Os -0.001 -1.693 1.112", "Os 1.466 -0.846 -1.112", "Os -1.467 -0.847 -1.112", "Os 1.467 0.847 1.112", "Os 2.767 -1.597 1.106", "Os 0.000 -3.195 -1.106", "Os 0.000 3.195 1.106", "Os -2.767 1.597 -1.106", "Os -2.768 -1.598 1.106", "Os 2.768 1.598 -1.106", "Os -0.001 1.583 3.251", "Os 1.370 -0.792 3.251", "Os 0.001 -1.583 -3.251", "Os -1.370 0.792 -3.251", "Os -1.372 -0.792 3.251", "Os 1.372 0.792 -3.251", "Os 4.103 -0.799 -1.086", "Os -2.743 3.153 1.086", "Os -1.359 3.952 -1.086", "Os -1.360 -3.952 1.086", "Os 1.360 3.952 -1.086", "Os 1.359 -3.952 1.086", "Os 2.743 -3.153 -1.086", "Os -4.103 0.799 1.086", "Os 2.750 1.587 3.270", "Os -2.750 -1.587 -3.270", "Os -0.001 -3.175 3.270"]}, "run_times": ["r²SCAN relaxation of the perfect crystal, in the DFT code (2 atoms): 24 s on 8 vCPUs (AMD EPYC).", "r²SCAN relaxation of a fault, with single points of it and of the perfect crystal, in the DFT code (12 atoms): 602 s on 16 vCPUs (AMD EPYC 9755).", "a search of a guest's sites and forms on the learned potential PET-MAD (144 atoms): 70 s on 16 vCPUs (AMD EPYC).", "r²SCAN runs of the wide cell without a guest, in the DFT code, 2 runs (144 atoms): 301 to 1,464 s each on 16 vCPUs (AMD EPYC 9755, Intel Xeon).", "r²SCAN relaxation and single point of a guest at one site, in the DFT code, 4 runs (145 atoms): 3,555 to 6,962 s each on 16 vCPUs (AMD EPYC 9755, Intel Xeon 6975P-C).", "PBEsol search for the perfect crystal's volume, in the DFT code (2 atoms): 12 s on 8 vCPUs (AMD EPYC).", "PBEsol single points on r²SCAN's structures, in the DFT code, 2 runs (145 atoms): 642 to 1,145 s each on 16 vCPUs (AMD EPYC 9755, Intel Xeon 6975P-C).", "RPBE search for the perfect crystal's volume, in the DFT code (2 atoms): 15 s on 8 vCPUs (AMD EPYC).", "RPBE single points on r²SCAN's structures, in the DFT code, 2 runs (145 atoms): 1,316 to 2,338 s each on 16 vCPUs (AMD EPYC 9755)."]}